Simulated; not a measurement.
{"property": "how strain changes a point defect's energies", "host": "zircon-type HfSiO4", "formula": "HfSiO4", "defect": "Al on a site of Si paired with Si on a site of Hf", "symbol": "Al_Si–Si_Hf", "method": "Plane-wave PAW DFT, in a supercell of 180 sites with one k-point away from Γ, Gaussian smearing of 0.01 eV and no symmetry, at 0 K and without vibrations, dispersion or spin–orbit coupling. Each charge starts from its own lowest site, structure and spin, which a search of many sites, rebonded shapes and random moves had found in r²SCAN and HSE06, without strain and with an older build. HSE06 relaxed the atoms to 0.005 eV/Å without strain, and to 0.01 at each strain of the series. DD-r²SCAN and r²SCAN each moved the atoms again, without strain. Each method has its own lattice and elastic constants, and its cutoff's middle is 510 eV in HSE06, 570 eV in DD-r²SCAN and 570 eV in r²SCAN. DD-r²SCAN is a dielectric-dependent global hybrid on r²SCAN, whose 26.9% of exact exchange is the inverse of r²SCAN's optical permittivity. Each relaxed cell was searched for lower electronic states, with an open shell's net spin held. A strained one starts from the unstrained structure and magnetic order, so another form may come lower under strain. Dipoles come from the stress less the perfect supercell's, averaged over the defect's own symmetry. Charged formation energies have Kumagai and Oba's correction, with r²SCAN's static permittivity and its slope in the strain. Their dipoles take the band edge's own slope, in place of the program's estimated offset.", "known_error": "Against measurements, and as a share of their mean size, HSE06 missed the volumes of 12 dopants in Si, Ge, GaAs and diamond by 20% on average, the pressure shifts of 16 levels in Si, Ge, GaAs and InP by 19%, and the traceless dipoles of 6 defects in Si and diamond by 26%, with every clear sign right. Most of those levels' shifts are largely the band's own. No other host was checked, and so no oxide or nitride.", "definitions": "Strain and stress are positive in tension. The conventional cell's a lies along x and its b in the plane of x and y, and tensors are listed as xx, yy, zz, yz, xz and xy. The elastic dipole is minus the formation energy's slope in the strain, with the atoms' chemical potentials fixed. The relaxation volume is that energy's slope in the pressure, where 1 Å³ is 6.24 meV/GPa. It's the crystal's change of volume at a fixed number of sites. An atom's listed neighbours are only its nearest, and may leave out bonds that are over about a tenth longer. A charged defect's values depend on where its electrons go, and have the Fermi level tied to the valence band's top unless they name the conduction band. Where a strain splits either edge, dipoles and slopes take its mean, while the series takes the highest valence state and the lowest conduction one. Under biaxial strain the crystal is a film on the named plane with a free face, and under uniaxial stress a bar along the named direction with free sides, both by linear elasticity. Slopes are for the printed orientation under each equivalent plane or direction. The series takes at each sign the one that lowers the energy most, as if the defect could turn. Each charge is oriented and turned by itself, so the difference of two charges' printed slopes needn't be a level's. The values hold only for the printed form and its copies under the host's symmetry. Any form on an unlike site or along an unlike bond wasn't strained, though it can lie close in energy and have slopes of the other sign.", "notes": ["At the charge -3: In the search this pair lay above its separated parts at every Fermi level, so it isn't bound, and would last only while they can't move.", "By the search it can also take the charge 0, +1 and +2, at which it wasn't strained.", "All the methods share a supercell and k-point that needn't have the host's symmetry. Where an unpaired electron has nearly equal orbitals to choose from, that can pick one or turn the dipole."], "host_crystal": {"space_group": "I4_1/amd", "a_b_c_Å": {"HSE06": [6.591, 6.591, 5.958], "DD-r²SCAN": [6.552, 6.552, 5.937], "r²SCAN": [6.581, 6.581, 5.971]}, "volume_per_atom_Å3": {"HSE06": 10.78, "DD-r²SCAN": 10.62, "r²SCAN": 10.78}, "bulk_modulus_GPa": {"HSE06": 231, "DD-r²SCAN": 248, "r²SCAN": 235}, "elastic_constants_in_HSE06_GPa": {"C11": 438, "C12": 66, "C13": 155, "C33": 507, "C44": 116, "C66": 53}, "band_gap_eV": {"HSE06": 7.24, "DD-r²SCAN": 8.67, "r²SCAN": 5.99}, "gap_under_pressure_meV_per_GPa": {"HSE06": 24.6, "DD-r²SCAN": 24.3, "r²SCAN": 24.8}, "dipole_to_add_per_unit_charge_for_the_conduction_band_in_HSE06_eV": [5.8, 5.8, 5.3, 0.0, 0.0, 0.0]}, "states": [{"charge": -1, "net_spin_μB": 0, "structure_in_HSE06": {"point_group_within_0.1_Å": "m", "in_words": "One Al has 4 O at 1.74 to 1.78 Å, and lies 0.22 Å from a site of Si, which in the perfect crystal has 4 neighbours at a mean 1.62 Å. One Si has 5 O at 1.69 to 1.90 Å, and lies 0.72 Å from a site of Hf, which in the perfect crystal has 8 neighbours at a mean 2.19 Å. The host's other largest moves are O by 0.35 Å, O by 0.35 Å and O by 0.35 Å.", "nearest_atoms_Å": ["Si 1.38 0.00 -1.04", "Al -1.38 0.00 1.04", "O -0.10 0.00 -0.20", "O -1.50 1.25 2.24", "O -1.49 -1.25 2.24", "O 0.46 0.00 -2.51", "O -2.71 -0.01 -0.10", "O 1.64 -1.75 -0.91", "O 1.64 1.76 -0.92", "O 2.79 0.00 -2.30"]}, "Bader_charges_and_volumes_in_HSE06": "Al +2.57 e and 3.5 Å³; Si +3.29 e and 3.2 Å³; the perfect host's Hf +2.85 e and 9.4 Å³; the perfect host's O -1.54 e and 13.1 Å³; the perfect host's Si +3.30 e and 2.8 Å³", "elastic_dipole_eV": {"HSE06": [-5.0, -13.4, 16.2, 0.0, 4.4, 0.0], "DD-r²SCAN": [-7.2, -14.8, 15.6, 0.0, 4.3, 0.0], "r²SCAN": [-6.9, -13.6, 14.9, 0.0, 4.0, 0.0]}, "relaxation_volume_Å3": {"HSE06": -2.6, "DD-r²SCAN": -3.2, "r²SCAN": -3.1}, "relaxation_volume_with_the_Fermi_level_at_the_conduction_band_Å3": {"HSE06": -6.5, "DD-r²SCAN": -7.1, "r²SCAN": -7.0}, "slopes_of_the_formation_energy": {"meV_per_%_of_biaxial_strain": {"(0 0 1)": {"HSE06": 283, "DD-r²SCAN": 315, "r²SCAN": 298}}, "meV_per_%_of_strain_under_uniaxial_stress": {"[1 0 0]": {"HSE06": 90, "DD-r²SCAN": 109, "r²SCAN": 106}, "[0 1 0]": {"HSE06": 179, "DD-r²SCAN": 189, "r²SCAN": 177}}}}, {"charge": -2, "net_spin_μB": 1, "structure_in_HSE06": {"point_group_within_0.04_Å": "1", "in_words": "One Al has 4 O at 1.72 to 1.75 Å, and lies on a site of Si, which in the perfect crystal has 4 neighbours at a mean 1.62 Å. One Si has 3 O at 1.67 to 1.76 Å, and lies 0.64 Å from a site of Hf, which in the perfect crystal has 8 neighbours at a mean 2.19 Å. The largest moments, in μB, are 0.58 on Si.", "nearest_atoms_Å": ["Si 1.40 -0.14 -0.90", "Al -1.40 0.14 0.90", "O -0.16 0.03 -0.33", "O -1.39 1.40 2.07", "O -1.42 -1.11 2.09", "O -2.66 0.16 -0.28", "O 1.71 -1.85 -1.03", "O 0.72 0.08 -2.51"]}, "Bader_charges_and_volumes_in_HSE06": "Al +2.57 e and 3.4 Å³; Si +2.51 e and 7.2 Å³", "elastic_dipole_eV": {"HSE06": [13.4, 6.9, 22.5, -1.3, 2.3, 1.0], "DD-r²SCAN": [13.6, 6.9, 22.9, -1.5, 2.3, 1.0], "r²SCAN": [13.0, 6.4, 22.1, -1.3, 2.2, 0.9]}, "relaxation_volume_Å3": {"HSE06": 8.9, "DD-r²SCAN": 8.5, "r²SCAN": 8.5}, "relaxation_volume_with_the_Fermi_level_at_the_conduction_band_Å3": {"HSE06": 1.0, "DD-r²SCAN": 0.7, "r²SCAN": 0.6}, "slopes_of_the_formation_energy": {"meV_per_%_of_biaxial_strain": {"(0 0 1)": {"HSE06": -66, "DD-r²SCAN": -66, "r²SCAN": -56}}, "meV_per_%_of_strain_under_uniaxial_stress": {"[1 0 0]": {"HSE06": -65, "DD-r²SCAN": -66, "r²SCAN": -61}, "[0 1 0]": {"HSE06": 3, "DD-r²SCAN": 4, "r²SCAN": 8}}}}, {"charge": -3, "net_spin_μB": 0, "structure_in_HSE06": {"point_group_within_0.1_Å": "1", "in_words": "One Al has 4 O at 1.72 to 1.73 Å, and lies on a site of Si, which in the perfect crystal has 4 neighbours at a mean 1.62 Å. One Si has 1 O at 1.74 Å and 2 O at 1.99 to 2.01 Å, and lies 0.47 Å from a site of Hf, which in the perfect crystal has 8 neighbours at a mean 2.19 Å. The host's other largest moves are O by 0.32 Å.", "nearest_atoms_Å": ["Si 1.45 -0.08 -0.82", "Al -1.45 0.08 0.82", "O -1.45 -1.16 2.01", "O -1.41 1.35 1.99", "O -0.25 -0.04 -0.42", "O -2.72 0.12 -0.35", "O 1.67 -2.05 -1.05", "O 0.63 0.03 -2.66", "O 3.22 0.08 -2.84"]}, "Bader_charges_and_volumes_in_HSE06": "Al +2.56 e and 3.4 Å³; Si +1.77 e and 10.5 Å³", "elastic_dipole_eV": {"HSE06": [22.9, 21.9, 33.9, -0.9, 2.5, 1.6], "DD-r²SCAN": [23.9, 22.8, 35.0, -1.2, 2.8, 2.1], "r²SCAN": [23.0, 21.9, 33.6, -1.1, 2.6, 1.8]}, "relaxation_volume_Å3": {"HSE06": 17.3, "DD-r²SCAN": 16.8, "r²SCAN": 17.0}, "relaxation_volume_with_the_Fermi_level_at_the_conduction_band_Å3": {"HSE06": 5.4, "DD-r²SCAN": 5.1, "r²SCAN": 5.1}, "slopes_of_the_formation_energy": {"meV_per_%_of_biaxial_strain": {"(0 0 1)": {"HSE06": -240, "DD-r²SCAN": -253, "r²SCAN": -239}}, "meV_per_%_of_strain_under_uniaxial_stress": {"[1 0 0]": {"HSE06": -120, "DD-r²SCAN": -126, "r²SCAN": -119}, "[0 1 0]": {"HSE06": -109, "DD-r²SCAN": -114, "r²SCAN": -108}}}}], "levels": [{"transition": "(-1/-2)", "above_the_valence_band_eV": {"HSE06": 5.56, "DD-r²SCAN": 6.45, "r²SCAN": 4.7}, "growth_of_its_distance_from_the_valence_band_meV_per_GPa": {"HSE06": 72, "DD-r²SCAN": 73, "r²SCAN": 72}, "growth_of_its_distance_from_the_conduction_band_meV_per_GPa": {"HSE06": -47, "DD-r²SCAN": -48, "r²SCAN": -48}}, {"transition": "(-2/-3)", "above_the_valence_band_eV": {"HSE06": 5.88, "DD-r²SCAN": 7.07, "r²SCAN": 5.24}, "growth_of_its_distance_from_the_valence_band_meV_per_GPa": {"HSE06": 52, "DD-r²SCAN": 52, "r²SCAN": 53}, "growth_of_its_distance_from_the_conduction_band_meV_per_GPa": {"HSE06": -27, "DD-r²SCAN": -27, "r²SCAN": -28}}], "agreement_of_the_methods": "Each of the defect's volumes and slopes has 3 methods. Of the 18 that aren't close to zero, they agree on every sign, and their range is a median 6% of the largest size. They agree on the order of the charges' volumes.", "series_in_HSE06": {"hydrostatic_pressure": {"volume_change_%": [-1.5, 0.0, 1.5], "pressure_GPa": [3.61, 0.0, -3.33], "band_gap_eV": [7.323, 7.238, 7.152], "charge_-1": {"change_in_formation_energy_meV": [-80, 0, 35], "mean_distance_from_Al_to_its_4_nearest_O_Å": [1.744, 1.751, 1.76], "mean_distance_from_Si_to_its_4_nearest_O_Å": [1.751, 1.746, 1.744]}, "charge_-2": {"change_in_formation_energy_meV": [176, 0, -214], "mean_distance_from_Al_to_its_4_nearest_O_Å": [1.723, 1.731, 1.738], "mean_distance_from_Si_to_its_3_nearest_O_Å": [1.735, 1.726, 1.719]}, "charge_-3": {"change_in_formation_energy_meV": [363, 0, -387], "mean_distance_from_Al_to_its_4_nearest_O_Å": [1.719, 1.727, 1.735], "mean_distance_from_Si_to_its_1_nearest_O_Å": [1.739, 1.744, 1.75]}, "(-1/-2)_above_the_valence_band_eV": [5.817, 5.561, 5.312], "(-2/-3)_above_the_valence_band_eV": [6.062, 5.875, 5.702]}, "biaxial_strain_on_(0 0 1)": {"strain_%": [-2.0, -1.0, 0.0, 1.0, 2.0], "stress_GPa": [-9.11, -4.33, 0.0, 3.88, 7.31], "volume_change_per_unit_strain": 1.39, "band_gap_eV": [7.374, 7.32, 7.238, 7.15, 7.062], "rise_of_the_valence_top_beyond_its_mean_slope_meV": [-2, 1, 0, 5, 11], "charge_-1": {"change_in_formation_energy_meV": [-732, -318, 0, 250, 444], "mean_distance_from_Al_to_its_4_nearest_O_Å": [1.747, 1.749, 1.751, 1.754, 1.756], "mean_distance_from_Si_to_its_4_nearest_O_Å": [1.786, 1.751, 1.746, 1.748, 1.75]}, "charge_-2": {"change_in_formation_energy_meV": [4, 35, 0, -109, -276], "mean_distance_from_Al_to_its_4_nearest_O_Å": [1.726, 1.729, 1.731, 1.732, 1.733], "mean_distance_from_Si_to_its_3_nearest_O_Å": [1.797, 1.743, 1.726, 1.718, 1.722]}, "charge_-3": {"change_in_formation_energy_meV": [434, 224, 0, -267, -562], "mean_distance_from_Al_to_its_4_nearest_O_Å": [1.719, 1.723, 1.727, 1.73, 1.732], "mean_distance_from_Si_to_its_1_nearest_O_Å": [1.731, 1.738, 1.744, 1.75, 1.752]}, "(-1/-2)_above_the_valence_band_eV": [6.296, 5.914, 5.561, 5.202, 4.84], "(-2/-3)_above_the_valence_band_eV": [6.305, 6.064, 5.875, 5.717, 5.589]}, "uniaxial_stress_along_[1 0 0]_unless_another_is_named": {"strain_%": [-1.0, 0.0, 1.0], "stress_GPa": [-4.05, 0.0, 3.74], "volume_change_per_unit_strain": 0.66, "band_gap_eV": [7.277, 7.238, 7.197], "charge_-1": {"direction": ["[0 1 0]", null, "[1 0 0]"], "change_in_formation_energy_meV": [-188, 0, 66], "mean_distance_from_Al_to_its_4_nearest_O_Å": [1.749, 1.751, 1.752], "mean_distance_from_Si_to_its_4_nearest_O_Å": [1.739, 1.746, 1.741]}, "charge_-2": {"direction": ["[0 1 0]", null, "[1 0 0]"], "change_in_formation_energy_meV": [-18, 0, -82], "mean_distance_from_Al_to_its_4_nearest_O_Å": [1.73, 1.731, 1.731], "mean_distance_from_Si_to_its_3_nearest_O_Å": [1.737, 1.726, 1.722]}, "charge_-3": {"direction": ["[0 1 0]", null, "[1 0 0]"], "change_in_formation_energy_meV": [104, 0, -130], "mean_distance_from_Al_to_its_4_nearest_O_Å": [1.725, 1.727, 1.728], "mean_distance_from_Si_to_its_1_nearest_O_Å": [1.747, 1.744, 1.753]}, "(-1/-2)_above_the_valence_band_eV": [5.731, 5.561, 5.413], "(-2/-3)_above_the_valence_band_eV": [5.998, 5.875, 5.827]}}, "run_times": ["HSE06 relaxation and search for lower states of the perfect supercell, in the DFT code (180 atoms): 38 s on one H200.", "HSE06 relaxation and search for lower states, in the DFT code, 3 runs (180 atoms): 41 to 42 s each on one H100.", "HSE06 relaxations and searches for lower states under strain of the perfect supercell, in the DFT code, 4 runs (180 atoms): 69 to 143 s each on one H200.", "HSE06 relaxations and searches for lower states under strain, in the DFT code, 3 runs (180 atoms): 253 to 303 s each on one H100.", "DD-r²SCAN relaxation and search for lower states of the perfect supercell, in the DFT code (180 atoms): 55 s on one H200.", "DD-r²SCAN relaxation and search for lower states, in the DFT code, 3 runs (180 atoms): 51 to 88 s each on one H100.", "r²SCAN relaxation and search for lower states of the perfect supercell, in the DFT code (180 atoms): 201 s on 16 vCPUs (AMD EPYC).", "r²SCAN relaxation and search for lower states, in the DFT code, 3 runs (180 atoms): 275 to 535 s each on 16 vCPUs (AMD EPYC 9755, Intel Xeon 6975P-C)."]}